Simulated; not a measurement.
{"series": "Adsorption of NH3 on the hydroxylated (100) faces of Si and Ge, beyond DFT", "what_changes": "the share of Ge", "about": "These values are gathered from the members' own records, and the series may have further members that aren't given here. A pair of members is compared in the methods that have both. The methods disagree on it if two put it in opposite orders, each by more than any stated margin, and it's otherwise too close to tell if one is within that margin. Signs are counted likewise. A percentage is null where the mean size is within the margin. Agreement between methods doesn't show that they're right.", "quantities": [{"quantity": "adsorption energy, in eV", "methods_and_checks": ["Plane-wave PAW DFT, with one adsorbate in a periodic slab's cell. A learned potential proposed the poses, r²SCAN+rVV10 relaxed the best, and the other functionals took its lowest structure, which they relaxed again on metals and left as it was elsewhere, so another form may be lower in them. Each value is for the lowest structure found in which the adsorbate stays whole, counted from the clean slab and the free adsorbate, and is negative for binding. A member that reacted in every start, or in effect in its lowest structure, is missing. Reactions weren't searched for and no barrier was calculated, so a member with no remark on a lower product may be only metastable too. Members can also differ in their cell, as each one's coverage shows, and unlike surfaces in their slab's thickness and in how fully they're ended. The methods beyond DFT are single points on r²SCAN+rVV10's structures. The RPA takes the whole slab and PBEsol's orbitals, and rSE adds renormalised single excitations. A CCSD(T)-corrected value is RPA+rSE's on the slab, or failing that r²SCAN+rVV10's, plus CCSD(T)'s difference from it on a capped cluster."], "members": [{"member": "Si(100)-(2×1), with one OH and one H on each dimer, and every OH on the same side of the row", "note": "0.8 per nm²; hydrogen-bonded; counted from a metastable form of the clean slab; in r²SCAN+rVV10 its class is unchecked against measurements; in CCSD(T) its class is unchecked against measurements", "CCSD(T)-corrected": -0.65, "RPA+rSE": -0.7, "RPA": -0.56, "r²SCAN+rVV10": -0.72, "rev-vdW-DF2": -0.7, "RPBE-D3": -0.66, "HSE06-D3": -0.71, "ωB97M-V": -0.63}, {"member": "Si₀.₅Ge₀.₅(100), with OH on each dimer's Si and H on its Ge, on alternate sides of the row", "note": "0.8 per nm²; hydrogen-bonded; in r²SCAN+rVV10 its class is unchecked against measurements; in RPA+rSE its class is unchecked against measurements", "RPA+rSE": -0.68, "RPA": -0.58, "r²SCAN+rVV10": -0.7, "rev-vdW-DF2": -0.69, "RPBE-D3": -0.64, "HSE06-D3": -0.7, "ωB97M-V": -0.63}, {"member": "Ge(100)-(2×1), with one OH and one H on each dimer, and every OH on the same side of the row", "note": "0.8 per nm²; hydrogen-bonded; in r²SCAN+rVV10 its class is unchecked against measurements; in RPA+rSE its class is unchecked against measurements", "RPA+rSE": -0.67, "RPA": -0.54, "r²SCAN+rVV10": -0.68, "rev-vdW-DF2": -0.66, "RPBE-D3": -0.62, "HSE06-D3": -0.67, "ωB97M-V": -0.6}], "agreement": {"margin": 0.05, "all methods": {"on_each_member's_sign": {"agree": 3, "disagree": 0}, "on_each_pair's_order": {"agree": 0, "disagree": 0, "too_close_to_tell": 3}}, "RPA against RPA+rSE": {"on_each_member's_sign": {"agree": 3, "disagree": 0}, "on_each_pair's_order": {"agree": 0, "disagree": 0, "too_close_to_tell": 3}, "mean_difference": 0.123, "mean_absolute_difference_as_percent_of_the_mean_size": 18.0, "mean_absolute_difference_in_changes_between_members_as_percent_of_their_mean_size": null}, "r²SCAN+rVV10 against RPA+rSE": {"on_each_member's_sign": {"agree": 3, "disagree": 0}, "on_each_pair's_order": {"agree": 0, "disagree": 0, "too_close_to_tell": 3}, "mean_difference": -0.0167, "mean_absolute_difference_as_percent_of_the_mean_size": 2.4, "mean_absolute_difference_in_changes_between_members_as_percent_of_their_mean_size": null}, "rev-vdW-DF2 against RPA+rSE": {"on_each_member's_sign": {"agree": 3, "disagree": 0}, "on_each_pair's_order": {"agree": 0, "disagree": 0, "too_close_to_tell": 3}, "mean_difference": 0.0, "mean_absolute_difference_as_percent_of_the_mean_size": 1.0, "mean_absolute_difference_in_changes_between_members_as_percent_of_their_mean_size": null}, "RPBE-D3 against RPA+rSE": {"on_each_member's_sign": {"agree": 3, "disagree": 0}, "on_each_pair's_order": {"agree": 0, "disagree": 0, "too_close_to_tell": 3}, "mean_difference": 0.0433, "mean_absolute_difference_as_percent_of_the_mean_size": 6.3, "mean_absolute_difference_in_changes_between_members_as_percent_of_their_mean_size": null}, "HSE06-D3 against RPA+rSE": {"on_each_member's_sign": {"agree": 3, "disagree": 0}, "on_each_pair's_order": {"agree": 0, "disagree": 0, "too_close_to_tell": 3}, "mean_difference": -0.01, "mean_absolute_difference_as_percent_of_the_mean_size": 1.5, "mean_absolute_difference_in_changes_between_members_as_percent_of_their_mean_size": null}, "ωB97M-V against RPA+rSE": {"on_each_member's_sign": {"agree": 3, "disagree": 0}, "on_each_pair's_order": {"agree": 0, "disagree": 0, "too_close_to_tell": 3}, "mean_difference": 0.0633, "mean_absolute_difference_as_percent_of_the_mean_size": 9.3, "mean_absolute_difference_in_changes_between_members_as_percent_of_their_mean_size": null}}}]}